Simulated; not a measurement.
{"series": "Thermal ALD on CoSi₂(111) with Si3H8", "what_changes": "the metal's precursor", "about": "These values are gathered from the members' own records, and the series may have further members that aren't given here. A pair of members is compared in the methods that have both. The methods disagree on it if two put it in opposite orders, each by more than any stated margin, and it's otherwise too close to tell if one is within that margin. Signs are counted likewise. A percentage is null where the mean size is within the margin. Agreement between methods doesn't show that they're right.", "quantities": [{"quantity": "the lowest temperature at which the film grows, limited or not, in K", "methods_and_checks": ["Our own mean-field simulations of thermal ALD on one face of the film, every 25 °C from 50 to 650 °C, with rate constants from plane-wave DFT: rev-vdW-DF2's structures and vibrations, and each functional's single points. Doses are 10 Pa of the precursor for 2 s and 100 Pa of each co-reactant for 10 s. optB88-vdW is close kin to rev-vdW-DF2, and RPBE has no dispersion, which can give a molecule a false barrier to landing. The model has only the film's own surface and buries free carbon only where a quantity says so, so it can miss the decomposition that ends a real window. It assumes that by-products never return, so that an uphill cycle can run, that a dose of Si or B limits itself, and that just one layer of a compound film can react in a cycle, and mixes freely. It also assumes that H and a co-reactant's own species don't crowd the precursor's, though in DFT's layers they do. Many windows rest on that, so a note gives rev-vdW-DF2's value with shared crowding where it differs. Each cycle has its own list of steps, whose choice can change a carbon-bearing precursor's growth hundreds of times, and decide whether there is any. A full layer can jam, since a step's products need their whole size in it, which can give a false lack of growth. Growth can be very sensitive to those sizes: making one residue 7% smaller cut one cycle's a hundredfold, and giving fragments that differ only in H their own sizes, in place of one, moved some onsets by over 200 K, in several functionals alike. Growth counts as the film's where it's near its composition, the precursor doesn't go on depositing with its residues, and no one foreign solid stays favoured, with over one atom a nm² of its foreign elements on the face, through all the doses (in unlimited growth, the precursor's) of the last cycle, or of most of the last ones where they swing. One usually is after some dose, so a real film may be impure. Growth doesn't count as self-limited where a longer dose of the precursor, or of a co-reactant with Al or Zn, was found to raise the deposit steeply, to several layers. All four functionals put every checked deposition from a halide, a carbonyl or RuO4 too far uphill, by about half of its enthalpy's mean size, so a lack of growth, or etching, may be false even where they agree. This model missed our pass mark against published processes (70% of each outcome right, and temperatures within 50 K, better than guessing their median and 75% in order). So did an earlier version, whose cases guided its changes. It ran at its own doses, on flat faces, and is fitted to no case, but wasn't built blind to any. Growth counted, self-limited or not, at any temperature that the paper tried, unless one foreign solid stayed favoured. The figures are rev-vdW-DF2's. Its new cases are too few for a pass. Of 6 processes that grew the metal, it grew it in 3, but all of those are just old cases with one more dose. In 6 that grew an oxide or a nitride, it grew no metal, but nothing else either. For 7 precursors, its temperatures of decomposition were a mean 219 K from the published ones (42% of the absolute temperature; +162 K with its sign), or 120 K (23%; +40 K) if their carbon can become graphite, against 85 K for guessing their median. Many of the published ones are only upper bounds, and one is disputed. On the old cases, which are no test of the changes, it grew the metal in 19 of the 24 that did (RPBE in 4, and rev-vdW-DF2 in 2 if every adsorbate crowds every other), and wrongly in 3 of the 11 that didn't. It was off by 78 K (16%; +58 K) in 18 lowest reported temperatures of growth, against 47 K for guessing, and by 267 K (50%; +255 K) in 8 of decomposition, or 126 K (24%; +37 K) with graphite, against 86 K. Temperatures outside 50 to 650 °C count as those ends, and without graphite 9 of the 15 precursors didn't decompose below 650 °C. Most of the processes that grew the metal burn the ligands of Ru, Rh or Ir, and none confirms the model's growth from a chloride, or of a silicide or an aluminide. The model also missed our pass mark on published processes for Co, Cu, Ni, Pt, W and four nitrides, with no silicide or aluminide among them. They were listed beforehand, but the model was then changed after runs on closely related cycles, and a few weren't calculated. In rev-vdW-DF2 it grew the metal in 13 of 15 that did (7 if every adsorbate crowds every other, and 4 in RPBE), though two of those were only a Cu precursor's own decomposition. The count stayed at 13 until more of nitrogen's steps were added, which made it 14, but that came after these results had been seen, so the gain is no test. It grew the metal in just 2 of 12 more that had been set aside as poorer tests. It grew a conducting nitride in 2 of 10 that did, and only from 450 °C. Of 28 that gave an oxide, another nitride or nothing, it wrongly grew the conductor in 11 (4 with that crowding), and nothing in 14. With O₂ or O₃ as the only co-reactant, all 12 processes of Co, Cu, Ni and W really gave oxides, but it gave the metal in 7. It was off by a mean 122 K (23% of the absolute temperature; +89 K with its sign) in 11 lowest reported temperatures of growth, most of all on the nitrides, against 79 K for guessing their median. In 11 temperatures of decomposition, many only bounds and none on Cu or Ni, it was off by 264 K (51%; +264 K), or 135 K (26%; +84 K) with graphite, against 66 K. Those figures count as 650 °C the 2 that didn't grow below that, and the 7 that didn't decompose (1 with graphite)."], "members": [{"member": "Co(CH2CHCH2)(CO)3", "note": "None up to 923 K in rev-vdW-DF2, r²SCAN+rVV10 and RPBE. With shared crowding, 548 K. The cycles already deposit from 373 K in rev-vdW-DF2 (solid SiC), 498 K in r²SCAN+rVV10 (solid C) and 398 K in optB88-vdW (solid C), and only the favouring of that solid keeps this from counting. How much of it would form wasn't calculated. Any metal from the precursor by itself grows at this compound face's rates, though it would soon cover the face, so such growth may be false. The precursor's carbon has no sink in the model's main runs, so any that stays shuts the face, and limits the growth by assumption. A lack of deposition by the precursor alone, or a window's upper end, is therefore no sign that it's stable. In the other limit, if its carbon can also become graphite with no barrier, which may be too easy, the precursor alone first goes on depositing at 250 °C in rev-vdW-DF2. Only bare C atoms and chains become graphite, so any other fragments can jam the face, and delay that by over 100 K. In rev-vdW-DF2 at 400 °C a dose converts or removes nearly all of the main solid in the one layer within reach, so with a deeper reach it might go on.", "optB88-vdW": 873.0}, {"member": "Co(CO)3(NO)", "note": "None up to 923 K in rev-vdW-DF2, r²SCAN+rVV10, optB88-vdW and RPBE. The precursor's carbon has no sink in the model's main runs, so any that stays shuts the face, and limits the growth by assumption. A lack of deposition by the precursor alone, or a window's upper end, is therefore no sign that it's stable. In the other limit, if its carbon can also become graphite with no barrier, which may be too easy, the precursor alone still stops up to 650 °C in rev-vdW-DF2. Other residues, or fragments that don't reach bare C, can still shut the face, so that is no sign of stability either. Near or below the simulated amounts of N* and O*, DFT's layers rebuild the face or react, so their saturation is unsure, and a real face may go on reacting."}, {"member": "Co(EtCp)2", "note": "None up to 923 K in rev-vdW-DF2, r²SCAN+rVV10, optB88-vdW and RPBE. The cycles already deposit from 698 K in rev-vdW-DF2 (solid C), 848 K in r²SCAN+rVV10 (solid C) and 873 K in optB88-vdW (solid C), and only the favouring of that solid keeps this from counting. How much of it would form wasn't calculated. Any metal from the precursor by itself grows at this compound face's rates, though it would soon cover the face, so such growth may be false. The precursor's carbon has no sink in the model's main runs, so any that stays shuts the face, and limits the growth by assumption. A lack of deposition by the precursor alone, or a window's upper end, is therefore no sign that it's stable. In the other limit, if its carbon can also become graphite with no barrier, which may be too easy, the precursor alone first goes on depositing at 350 °C in rev-vdW-DF2. Only bare C atoms and chains become graphite, so any other fragments can jam the face, and delay that by over 100 K."}, {"member": "Co(Me-amd)2", "note": "None up to 923 K in r²SCAN+rVV10 and RPBE. With shared crowding, none. The cycles already deposit from 473 K in rev-vdW-DF2 (solid C), 548 K in r²SCAN+rVV10 (solid C) and 473 K in optB88-vdW (solid C), and only the favouring of that solid keeps this from counting. How much of it would form wasn't calculated. At 300 °C rev-vdW-DF2 favours solid C after Co(Me-amd)2, by 1.13 eV an atom. The model keeps such atoms on top, for another dose to remove, so a real film may be less pure, or that solid. Any metal from the precursor by itself grows at this compound face's rates, though it would soon cover the face, so such growth may be false. As the precursor lands, a ligand already lets go of much of its hold on the metal, so its binding includes that, and its first barriers aren't those of the whole molecule. Whether a search finds such a form is partly chance, and can make similar precursors' binding differ by over 2 eV. The precursor's carbon has no sink in the model's main runs, so any that stays shuts the face, and limits the growth by assumption. A lack of deposition by the precursor alone, or a window's upper end, is therefore no sign that it's stable. In the other limit, if its carbon can also become graphite with no barrier, which may be too easy, the precursor alone first goes on depositing at 250 °C in rev-vdW-DF2. Only bare C atoms and chains become graphite, so any other fragments can jam the face, and delay that by over 100 K. Each functional takes free Co(Me-amd)2 at its own lowest spin, with 1 unpaired electron in rev-vdW-DF2, but 3 in r²SCAN+rVV10. On the face they all began from rev-vdW-DF2's spin, so one that favours another may bind it too weakly, by up to several tenths of an eV. At 150 °C in rev-vdW-DF2 the cycles don't settle, but swing, and their mean is given. Such swings need the model's uniform layer, and may not be real. In rev-vdW-DF2 at 200 to 400 °C a dose converts or removes nearly all of the main solid in the one layer within reach, so with a deeper reach it might go on.", "rev-vdW-DF2": 548.0, "optB88-vdW": 573.0}, {"member": "Co(acac)2", "note": "None up to 923 K in rev-vdW-DF2, r²SCAN+rVV10, optB88-vdW and RPBE. The cycles already deposit from 748 K in rev-vdW-DF2 (solid SiO2), 873 K in r²SCAN+rVV10 (solid SiO2) and 798 K in optB88-vdW (solid SiO2), and only the favouring of that solid keeps this from counting. How much of it would form wasn't calculated. Any metal from the precursor by itself grows at this compound face's rates, though it would soon cover the face, so such growth may be false. The precursor's carbon has no sink in the model's main runs, so any that stays shuts the face, and limits the growth by assumption. A lack of deposition by the precursor alone, or a window's upper end, is therefore no sign that it's stable. In the other limit, if its carbon can also become graphite with no barrier, which may be too easy, the precursor alone still stops up to 650 °C in rev-vdW-DF2. Other residues, or fragments that don't reach bare C, can still shut the face, so that is no sign of stability either. Each functional takes free Co(acac)2 at its own lowest spin, with 1 unpaired electron in rev-vdW-DF2, but 3 in r²SCAN+rVV10. On the face they all began from rev-vdW-DF2's spin, so one that favours another may bind it too weakly, by up to several tenths of an eV. Near or below the simulated amounts of O*, DFT's layers rebuild the face or react, so their saturation is unsure, and a real face may go on reacting."}, {"member": "Co(acac)3", "note": "None up to 923 K in rev-vdW-DF2, r²SCAN+rVV10 and RPBE. The cycles already deposit from 798 K in optB88-vdW (solid SiO2), and only the favouring of that solid keeps this from counting. How much of it would form wasn't calculated. Any metal from the precursor by itself grows at this compound face's rates, though it would soon cover the face, so such growth may be false. The precursor's carbon has no sink in the model's main runs, so any that stays shuts the face, and limits the growth by assumption. A lack of deposition by the precursor alone, or a window's upper end, is therefore no sign that it's stable. In the other limit, if its carbon can also become graphite with no barrier, which may be too easy, the precursor alone still stops up to 650 °C in rev-vdW-DF2. Other residues, or fragments that don't reach bare C, can still shut the face, so that is no sign of stability either.", "optB88-vdW": 923.0}, {"member": "Co(iPr-amd)2", "note": "None up to 923 K in rev-vdW-DF2, r²SCAN+rVV10, optB88-vdW and RPBE. How much of it would form wasn't calculated. Any metal from the precursor by itself grows at this compound face's rates, though it would soon cover the face, so such growth may be false. As the precursor lands, a ligand already lets go of much of its hold on the metal, so its binding includes that, and its first barriers aren't those of the whole molecule. Whether a search finds such a form is partly chance, and can make similar precursors' binding differ by over 2 eV. The precursor's carbon has no sink in the model's main runs, so any that stays shuts the face, and limits the growth by assumption. A lack of deposition by the precursor alone, or a window's upper end, is therefore no sign that it's stable. In the other limit, if its carbon can also become graphite with no barrier, which may be too easy, the precursor alone first goes on depositing at 250 °C in rev-vdW-DF2. Only bare C atoms and chains become graphite, so any other fragments can jam the face, and delay that by over 100 K. Each functional takes free Co(iPr-amd)2 at its own lowest spin, with 1 unpaired electron in rev-vdW-DF2, but 3 in r²SCAN+rVV10 and 3 in RPBE. On the face they all began from rev-vdW-DF2's spin, so one that favours another may bind it too weakly, by up to several tenths of an eV. Growth counts as self-limited at 350 to 375 °C in rev-vdW-DF2; 350 °C in optB88-vdW, though it's unlimited at a lower temperature. Only thresholds tell the two apart, so it may still rise in step with the dose. Near or below the simulated amounts of N*, DFT's layers rebuild the face or react, so their saturation is unsure, and a real face may go on reacting."}, {"member": "Co(iPr-dad)2", "note": "None up to 923 K in rev-vdW-DF2, r²SCAN+rVV10, optB88-vdW and RPBE. The cycles already deposit from 823 K in optB88-vdW (solid Si3N4), and only the favouring of that solid keeps this from counting. How much of it would form wasn't calculated. Any metal from the precursor by itself grows at this compound face's rates, though it would soon cover the face, so such growth may be false. The precursor's carbon has no sink in the model's main runs, so any that stays shuts the face, and limits the growth by assumption. A lack of deposition by the precursor alone, or a window's upper end, is therefore no sign that it's stable. In the other limit, if its carbon can also become graphite with no barrier, which may be too easy, the precursor alone still stops up to 650 °C in rev-vdW-DF2. Other residues, or fragments that don't reach bare C, can still shut the face, so that is no sign of stability either."}, {"member": "Co(tmeda)Cl2", "note": "None up to 923 K in RPBE. With shared crowding, 523 K. Any metal from the precursor by itself grows at this compound face's rates, though it would soon cover the face, so such growth may be false. As the precursor lands, a ligand already lets go of much of its hold on the metal, so its binding includes that, and its first barriers aren't those of the whole molecule. Whether a search finds such a form is partly chance, and can make similar precursors' binding differ by over 2 eV. The precursor's carbon has no sink in the model's main runs, so any that stays shuts the face, and limits the growth by assumption. A lack of deposition by the precursor alone, or a window's upper end, is therefore no sign that it's stable. In the other limit, if its carbon can also become graphite with no barrier, which may be too easy, the precursor alone first goes on depositing at 450 °C in rev-vdW-DF2. Only bare C atoms and chains become graphite, so any other fragments can jam the face, and delay that by over 100 K. In rev-vdW-DF2 at 225 to 400 °C a dose converts or removes nearly all of the main solid in the one layer within reach, so with a deeper reach it might go on. Near or below the simulated amounts of Cl*, DFT's layers rebuild the face or react, so their saturation is unsure, and a real face may go on reacting.", "rev-vdW-DF2": 498.0, "r²SCAN+rVV10": 573.0, "optB88-vdW": 473.0}, {"member": "Co2(CO)8", "note": "None up to 923 K in rev-vdW-DF2, r²SCAN+rVV10, optB88-vdW and RPBE. With shared crowding, 698 K. The cycles already deposit from 523 K in rev-vdW-DF2 (solid SiC), 448 K in r²SCAN+rVV10 (solid SiC) and 523 K in optB88-vdW (solid SiC), and only the favouring of that solid keeps this from counting. How much of it would form wasn't calculated. Any metal from the precursor by itself grows at this compound face's rates, though it would soon cover the face, so such growth may be false. The precursor's carbon has no sink in the model's main runs, so any that stays shuts the face, and limits the growth by assumption. A lack of deposition by the precursor alone, or a window's upper end, is therefore no sign that it's stable. In the other limit, if its carbon can also become graphite with no barrier, which may be too easy, the precursor alone first goes on depositing at 275 °C in rev-vdW-DF2. Only bare C atoms and chains become graphite, so any other fragments can jam the face, and delay that by over 100 K. In rev-vdW-DF2 at 375 °C a dose converts or removes nearly all of the main solid in the one layer within reach, so with a deeper reach it might go on."}, {"member": "CoCl2", "note": "None up to 923 K in RPBE. With shared crowding, 548 K. At 250 °C rev-vdW-DF2 favours solid CoCl2 after CoCl2, by 0.08 eV an atom. The model keeps such atoms on top, for another dose to remove, so a real film may be less pure, or that solid. For this halide the functionals may err downhill. rev-vdW-DF2's enthalpy of 1/2 [CoCl2]2(g) → Co(s) + Cl2(g) at 25 °C is 0.99 eV, 40% under ωB97M-V's 1.66 (which uses the metal's measured sublimation), and optB88-vdW's is near it. So their growth, above all by the precursor alone, may be false or begin too cold. Any metal from the precursor by itself grows at this compound face's rates, though it would soon cover the face, so such growth may be false. In rev-vdW-DF2 CoCl2's dose is over 10,000 times its vapour pressure at 50 to 225 °C, so it would probably just condense there. The model doesn't let it, so any growth there may be false. Growth counts as self-limited at 650 °C in r²SCAN+rVV10, though it's unlimited at a lower temperature. Only thresholds tell the two apart, so it may still rise in step with the dose. In rev-vdW-DF2 at 200 to 400 °C a dose converts or removes nearly all of the main solid in the one layer within reach, so with a deeper reach it might go on. Near or below the simulated amounts of Cl*, DFT's layers rebuild the face or react, so their saturation is unsure, and a real face may go on reacting.", "rev-vdW-DF2": 498.0, "optB88-vdW": 473.0}, {"member": "CoCp(CO)2", "note": "None up to 923 K in rev-vdW-DF2, r²SCAN+rVV10, optB88-vdW and RPBE. How much of it would form wasn't calculated. Any metal from the precursor by itself grows at this compound face's rates, though it would soon cover the face, so such growth may be false. The precursor's carbon has no sink in the model's main runs, so any that stays shuts the face, and limits the growth by assumption. A lack of deposition by the precursor alone, or a window's upper end, is therefore no sign that it's stable. In the other limit, if its carbon can also become graphite with no barrier, which may be too easy, the precursor alone first goes on depositing at 375 °C in rev-vdW-DF2. Only bare C atoms and chains become graphite, so any other fragments can jam the face, and delay that by over 100 K."}, {"member": "CoH(PF3)4", "note": "None up to 923 K in r²SCAN+rVV10 and RPBE. With shared crowding, none. Any metal from the precursor by itself grows at this compound face's rates, though it would soon cover the face, so such growth may be false. Growth counts as self-limited at 425 to 600 °C in optB88-vdW, though it's unlimited at a lower temperature. Only thresholds tell the two apart, so it may still rise in step with the dose.", "rev-vdW-DF2": 798.0, "optB88-vdW": 573.0}]}, {"quantity": "the lowest temperature at which the precursor by itself goes on depositing its metal, or a carbide, nitride, oxide or phosphide of it, in K", "methods_and_checks": ["Our own mean-field simulations of thermal ALD on one face of the film, every 25 °C from 50 to 650 °C, with rate constants from plane-wave DFT: rev-vdW-DF2's structures and vibrations, and each functional's single points. Doses are 10 Pa of the precursor for 2 s and 100 Pa of each co-reactant for 10 s. optB88-vdW is close kin to rev-vdW-DF2, and RPBE has no dispersion, which can give a molecule a false barrier to landing. The model has only the film's own surface and buries free carbon only where a quantity says so, so it can miss the decomposition that ends a real window. It assumes that by-products never return, so that an uphill cycle can run, that a dose of Si or B limits itself, and that just one layer of a compound film can react in a cycle, and mixes freely. It also assumes that H and a co-reactant's own species don't crowd the precursor's, though in DFT's layers they do. Many windows rest on that, so a note gives rev-vdW-DF2's value with shared crowding where it differs. Each cycle has its own list of steps, whose choice can change a carbon-bearing precursor's growth hundreds of times, and decide whether there is any. A full layer can jam, since a step's products need their whole size in it, which can give a false lack of growth. Growth can be very sensitive to those sizes: making one residue 7% smaller cut one cycle's a hundredfold, and giving fragments that differ only in H their own sizes, in place of one, moved some onsets by over 200 K, in several functionals alike. Growth counts as the film's where it's near its composition, the precursor doesn't go on depositing with its residues, and no one foreign solid stays favoured, with over one atom a nm² of its foreign elements on the face, through all the doses (in unlimited growth, the precursor's) of the last cycle, or of most of the last ones where they swing. One usually is after some dose, so a real film may be impure. Growth doesn't count as self-limited where a longer dose of the precursor, or of a co-reactant with Al or Zn, was found to raise the deposit steeply, to several layers. All four functionals put every checked deposition from a halide, a carbonyl or RuO4 too far uphill, by about half of its enthalpy's mean size, so a lack of growth, or etching, may be false even where they agree. This model missed our pass mark against published processes (70% of each outcome right, and temperatures within 50 K, better than guessing their median and 75% in order). So did an earlier version, whose cases guided its changes. It ran at its own doses, on flat faces, and is fitted to no case, but wasn't built blind to any. Growth counted, self-limited or not, at any temperature that the paper tried, unless one foreign solid stayed favoured. The figures are rev-vdW-DF2's. Its new cases are too few for a pass. Of 6 processes that grew the metal, it grew it in 3, but all of those are just old cases with one more dose. In 6 that grew an oxide or a nitride, it grew no metal, but nothing else either. For 7 precursors, its temperatures of decomposition were a mean 219 K from the published ones (42% of the absolute temperature; +162 K with its sign), or 120 K (23%; +40 K) if their carbon can become graphite, against 85 K for guessing their median. Many of the published ones are only upper bounds, and one is disputed. On the old cases, which are no test of the changes, it grew the metal in 19 of the 24 that did (RPBE in 4, and rev-vdW-DF2 in 2 if every adsorbate crowds every other), and wrongly in 3 of the 11 that didn't. It was off by 78 K (16%; +58 K) in 18 lowest reported temperatures of growth, against 47 K for guessing, and by 267 K (50%; +255 K) in 8 of decomposition, or 126 K (24%; +37 K) with graphite, against 86 K. Temperatures outside 50 to 650 °C count as those ends, and without graphite 9 of the 15 precursors didn't decompose below 650 °C. Most of the processes that grew the metal burn the ligands of Ru, Rh or Ir, and none confirms the model's growth from a chloride, or of a silicide or an aluminide. The model also missed our pass mark on published processes for Co, Cu, Ni, Pt, W and four nitrides, with no silicide or aluminide among them. They were listed beforehand, but the model was then changed after runs on closely related cycles, and a few weren't calculated. In rev-vdW-DF2 it grew the metal in 13 of 15 that did (7 if every adsorbate crowds every other, and 4 in RPBE), though two of those were only a Cu precursor's own decomposition. The count stayed at 13 until more of nitrogen's steps were added, which made it 14, but that came after these results had been seen, so the gain is no test. It grew the metal in just 2 of 12 more that had been set aside as poorer tests. It grew a conducting nitride in 2 of 10 that did, and only from 450 °C. Of 28 that gave an oxide, another nitride or nothing, it wrongly grew the conductor in 11 (4 with that crowding), and nothing in 14. With O₂ or O₃ as the only co-reactant, all 12 processes of Co, Cu, Ni and W really gave oxides, but it gave the metal in 7. It was off by a mean 122 K (23% of the absolute temperature; +89 K with its sign) in 11 lowest reported temperatures of growth, most of all on the nitrides, against 79 K for guessing their median. In 11 temperatures of decomposition, many only bounds and none on Cu or Ni, it was off by 264 K (51%; +264 K), or 135 K (26%; +84 K) with graphite, against 66 K. Those figures count as 650 °C the 2 that didn't grow below that, and the 7 that didn't decompose (1 with graphite)."], "members": [{"member": "Co(CH2CHCH2)(CO)3", "note": "No temperature can be given in RPBE. With shared crowding, 548 K. Any metal from the precursor by itself grows at this compound face's rates, though it would soon cover the face, so such growth may be false. The precursor's carbon has no sink in the model's main runs, so any that stays shuts the face, and limits the growth by assumption. A lack of deposition by the precursor alone, or a window's upper end, is therefore no sign that it's stable. In the other limit, if its carbon can also become graphite with no barrier, which may be too easy, the precursor alone first goes on depositing at 250 °C in rev-vdW-DF2. Only bare C atoms and chains become graphite, so any other fragments can jam the face, and delay that by over 100 K.", "rev-vdW-DF2": 523.0, "r²SCAN+rVV10": 498.0, "optB88-vdW": 573.0}, {"member": "Co(CO)3(NO)", "note": "No temperature can be given in rev-vdW-DF2, r²SCAN+rVV10, optB88-vdW and RPBE. The precursor's carbon has no sink in the model's main runs, so any that stays shuts the face, and limits the growth by assumption. A lack of deposition by the precursor alone, or a window's upper end, is therefore no sign that it's stable. In the other limit, if its carbon can also become graphite with no barrier, which may be too easy, the precursor alone still stops up to 650 °C in rev-vdW-DF2. Other residues, or fragments that don't reach bare C, can still shut the face, so that is no sign of stability either. Near or below the simulated amounts of N* and O*, DFT's layers rebuild the face or react, so their saturation is unsure, and a real face may go on reacting."}, {"member": "Co(EtCp)2", "note": "No temperature can be given in RPBE. With shared crowding, 698 K. Any metal from the precursor by itself grows at this compound face's rates, though it would soon cover the face, so such growth may be false. The precursor's carbon has no sink in the model's main runs, so any that stays shuts the face, and limits the growth by assumption. A lack of deposition by the precursor alone, or a window's upper end, is therefore no sign that it's stable. In the other limit, if its carbon can also become graphite with no barrier, which may be too easy, the precursor alone first goes on depositing at 350 °C in rev-vdW-DF2. Only bare C atoms and chains become graphite, so any other fragments can jam the face, and delay that by over 100 K.", "r²SCAN+rVV10": 873.0, "optB88-vdW": 648.0}, {"member": "Co(Me-amd)2", "note": "With shared crowding, 573 K. Any metal from the precursor by itself grows at this compound face's rates, though it would soon cover the face, so such growth may be false. As the precursor lands, a ligand already lets go of much of its hold on the metal, so its binding includes that, and its first barriers aren't those of the whole molecule. Whether a search finds such a form is partly chance, and can make similar precursors' binding differ by over 2 eV. The precursor's carbon has no sink in the model's main runs, so any that stays shuts the face, and limits the growth by assumption. A lack of deposition by the precursor alone, or a window's upper end, is therefore no sign that it's stable. In the other limit, if its carbon can also become graphite with no barrier, which may be too easy, the precursor alone first goes on depositing at 250 °C in rev-vdW-DF2. Only bare C atoms and chains become graphite, so any other fragments can jam the face, and delay that by over 100 K. Each functional takes free Co(Me-amd)2 at its own lowest spin, with 1 unpaired electron in rev-vdW-DF2, but 3 in r²SCAN+rVV10. On the face they all began from rev-vdW-DF2's spin, so one that favours another may bind it too weakly, by up to several tenths of an eV.", "rev-vdW-DF2": 523.0, "r²SCAN+rVV10": 448.0, "optB88-vdW": 548.0, "RPBE": 748.0}, {"member": "Co(acac)2", "note": "No temperature can be given in RPBE. With shared crowding, 773 K. Any metal from the precursor by itself grows at this compound face's rates, though it would soon cover the face, so such growth may be false. The precursor's carbon has no sink in the model's main runs, so any that stays shuts the face, and limits the growth by assumption. A lack of deposition by the precursor alone, or a window's upper end, is therefore no sign that it's stable. In the other limit, if its carbon can also become graphite with no barrier, which may be too easy, the precursor alone still stops up to 650 °C in rev-vdW-DF2. Other residues, or fragments that don't reach bare C, can still shut the face, so that is no sign of stability either. Each functional takes free Co(acac)2 at its own lowest spin, with 1 unpaired electron in rev-vdW-DF2, but 3 in r²SCAN+rVV10. On the face they all began from rev-vdW-DF2's spin, so one that favours another may bind it too weakly, by up to several tenths of an eV. Near or below the simulated amounts of O*, DFT's layers rebuild the face or react, so their saturation is unsure, and a real face may go on reacting.", "rev-vdW-DF2": 748.0, "r²SCAN+rVV10": 823.0, "optB88-vdW": 798.0}, {"member": "Co(acac)3", "note": "No temperature can be given in rev-vdW-DF2, r²SCAN+rVV10 and RPBE. Any metal from the precursor by itself grows at this compound face's rates, though it would soon cover the face, so such growth may be false. The precursor's carbon has no sink in the model's main runs, so any that stays shuts the face, and limits the growth by assumption. A lack of deposition by the precursor alone, or a window's upper end, is therefore no sign that it's stable. In the other limit, if its carbon can also become graphite with no barrier, which may be too easy, the precursor alone still stops up to 650 °C in rev-vdW-DF2. Other residues, or fragments that don't reach bare C, can still shut the face, so that is no sign of stability either.", "optB88-vdW": 798.0}, {"member": "Co(iPr-amd)2", "note": "No temperature can be given in RPBE. Any metal from the precursor by itself grows at this compound face's rates, though it would soon cover the face, so such growth may be false. As the precursor lands, a ligand already lets go of much of its hold on the metal, so its binding includes that, and its first barriers aren't those of the whole molecule. Whether a search finds such a form is partly chance, and can make similar precursors' binding differ by over 2 eV. The precursor's carbon has no sink in the model's main runs, so any that stays shuts the face, and limits the growth by assumption. A lack of deposition by the precursor alone, or a window's upper end, is therefore no sign that it's stable. In the other limit, if its carbon can also become graphite with no barrier, which may be too easy, the precursor alone first goes on depositing at 250 °C in rev-vdW-DF2. Only bare C atoms and chains become graphite, so any other fragments can jam the face, and delay that by over 100 K. Each functional takes free Co(iPr-amd)2 at its own lowest spin, with 1 unpaired electron in rev-vdW-DF2, but 3 in r²SCAN+rVV10 and 3 in RPBE. On the face they all began from rev-vdW-DF2's spin, so one that favours another may bind it too weakly, by up to several tenths of an eV. Near or below the simulated amounts of N*, DFT's layers rebuild the face or react, so their saturation is unsure, and a real face may go on reacting.", "rev-vdW-DF2": 523.0, "optB88-vdW": 548.0}, {"member": "Co(iPr-dad)2", "note": "No temperature can be given in rev-vdW-DF2, r²SCAN+rVV10 and RPBE. Any metal from the precursor by itself grows at this compound face's rates, though it would soon cover the face, so such growth may be false. The precursor's carbon has no sink in the model's main runs, so any that stays shuts the face, and limits the growth by assumption. A lack of deposition by the precursor alone, or a window's upper end, is therefore no sign that it's stable. In the other limit, if its carbon can also become graphite with no barrier, which may be too easy, the precursor alone still stops up to 650 °C in rev-vdW-DF2. Other residues, or fragments that don't reach bare C, can still shut the face, so that is no sign of stability either.", "optB88-vdW": 848.0}, {"member": "Co(tmeda)Cl2", "note": "No temperature can be given in rev-vdW-DF2, optB88-vdW and RPBE. With shared crowding, 773 K. Any metal from the precursor by itself grows at this compound face's rates, though it would soon cover the face, so such growth may be false. As the precursor lands, a ligand already lets go of much of its hold on the metal, so its binding includes that, and its first barriers aren't those of the whole molecule. Whether a search finds such a form is partly chance, and can make similar precursors' binding differ by over 2 eV. The precursor's carbon has no sink in the model's main runs, so any that stays shuts the face, and limits the growth by assumption. A lack of deposition by the precursor alone, or a window's upper end, is therefore no sign that it's stable. In the other limit, if its carbon can also become graphite with no barrier, which may be too easy, the precursor alone first goes on depositing at 450 °C in rev-vdW-DF2. Only bare C atoms and chains become graphite, so any other fragments can jam the face, and delay that by over 100 K. Near or below the simulated amounts of Cl*, DFT's layers rebuild the face or react, so their saturation is unsure, and a real face may go on reacting.", "r²SCAN+rVV10": 748.0}, {"member": "Co2(CO)8", "note": "Any metal from the precursor by itself grows at this compound face's rates, though it would soon cover the face, so such growth may be false. The precursor's carbon has no sink in the model's main runs, so any that stays shuts the face, and limits the growth by assumption. A lack of deposition by the precursor alone, or a window's upper end, is therefore no sign that it's stable. In the other limit, if its carbon can also become graphite with no barrier, which may be too easy, the precursor alone first goes on depositing at 275 °C in rev-vdW-DF2. Only bare C atoms and chains become graphite, so any other fragments can jam the face, and delay that by over 100 K.", "rev-vdW-DF2": 548.0, "r²SCAN+rVV10": 473.0, "optB88-vdW": 548.0, "RPBE": 548.0}, {"member": "CoCl2", "note": "None up to 923 K in r²SCAN+rVV10 and RPBE. For this halide the functionals may err downhill. rev-vdW-DF2's enthalpy of 1/2 [CoCl2]2(g) → Co(s) + Cl2(g) at 25 °C is 0.99 eV, 40% under ωB97M-V's 1.66 (which uses the metal's measured sublimation), and optB88-vdW's is near it. So their growth, above all by the precursor alone, may be false or begin too cold. Any metal from the precursor by itself grows at this compound face's rates, though it would soon cover the face, so such growth may be false. In rev-vdW-DF2 CoCl2's dose is over 10,000 times its vapour pressure at 50 to 225 °C, so it would probably just condense there. The model doesn't let it, so any growth there may be false. Near or below the simulated amounts of Cl*, DFT's layers rebuild the face or react, so their saturation is unsure, and a real face may go on reacting.", "rev-vdW-DF2": 523.0}, {"member": "CoCp(CO)2", "note": "No temperature can be given in RPBE. Any metal from the precursor by itself grows at this compound face's rates, though it would soon cover the face, so such growth may be false. The precursor's carbon has no sink in the model's main runs, so any that stays shuts the face, and limits the growth by assumption. A lack of deposition by the precursor alone, or a window's upper end, is therefore no sign that it's stable. In the other limit, if its carbon can also become graphite with no barrier, which may be too easy, the precursor alone first goes on depositing at 375 °C in rev-vdW-DF2. Only bare C atoms and chains become graphite, so any other fragments can jam the face, and delay that by over 100 K.", "rev-vdW-DF2": 823.0, "r²SCAN+rVV10": 798.0, "optB88-vdW": 848.0}, {"member": "CoH(PF3)4", "note": "None up to 923 K in r²SCAN+rVV10 and RPBE. With shared crowding, none. Any metal from the precursor by itself grows at this compound face's rates, though it would soon cover the face, so such growth may be false.", "rev-vdW-DF2": 873.0}]}, {"quantity": "the lowest temperature at which one dose of the precursor by itself leaves a C atom a nm² in broken ligands, in K", "methods_and_checks": ["Our own mean-field simulations of thermal ALD on one face of the film, every 25 °C from 50 to 650 °C, with rate constants from plane-wave DFT: rev-vdW-DF2's structures and vibrations, and each functional's single points. Doses are 10 Pa of the precursor for 2 s and 100 Pa of each co-reactant for 10 s. optB88-vdW is close kin to rev-vdW-DF2, and RPBE has no dispersion, which can give a molecule a false barrier to landing. The model has only the film's own surface and buries free carbon only where a quantity says so, so it can miss the decomposition that ends a real window. It assumes that by-products never return, so that an uphill cycle can run, that a dose of Si or B limits itself, and that just one layer of a compound film can react in a cycle, and mixes freely. It also assumes that H and a co-reactant's own species don't crowd the precursor's, though in DFT's layers they do. Many windows rest on that, so a note gives rev-vdW-DF2's value with shared crowding where it differs. Each cycle has its own list of steps, whose choice can change a carbon-bearing precursor's growth hundreds of times, and decide whether there is any. A full layer can jam, since a step's products need their whole size in it, which can give a false lack of growth. Growth can be very sensitive to those sizes: making one residue 7% smaller cut one cycle's a hundredfold, and giving fragments that differ only in H their own sizes, in place of one, moved some onsets by over 200 K, in several functionals alike. Growth counts as the film's where it's near its composition, the precursor doesn't go on depositing with its residues, and no one foreign solid stays favoured, with over one atom a nm² of its foreign elements on the face, through all the doses (in unlimited growth, the precursor's) of the last cycle, or of most of the last ones where they swing. One usually is after some dose, so a real film may be impure. Growth doesn't count as self-limited where a longer dose of the precursor, or of a co-reactant with Al or Zn, was found to raise the deposit steeply, to several layers. All four functionals put every checked deposition from a halide, a carbonyl or RuO4 too far uphill, by about half of its enthalpy's mean size, so a lack of growth, or etching, may be false even where they agree. This model missed our pass mark against published processes (70% of each outcome right, and temperatures within 50 K, better than guessing their median and 75% in order). So did an earlier version, whose cases guided its changes. It ran at its own doses, on flat faces, and is fitted to no case, but wasn't built blind to any. Growth counted, self-limited or not, at any temperature that the paper tried, unless one foreign solid stayed favoured. The figures are rev-vdW-DF2's. Its new cases are too few for a pass. Of 6 processes that grew the metal, it grew it in 3, but all of those are just old cases with one more dose. In 6 that grew an oxide or a nitride, it grew no metal, but nothing else either. For 7 precursors, its temperatures of decomposition were a mean 219 K from the published ones (42% of the absolute temperature; +162 K with its sign), or 120 K (23%; +40 K) if their carbon can become graphite, against 85 K for guessing their median. Many of the published ones are only upper bounds, and one is disputed. On the old cases, which are no test of the changes, it grew the metal in 19 of the 24 that did (RPBE in 4, and rev-vdW-DF2 in 2 if every adsorbate crowds every other), and wrongly in 3 of the 11 that didn't. It was off by 78 K (16%; +58 K) in 18 lowest reported temperatures of growth, against 47 K for guessing, and by 267 K (50%; +255 K) in 8 of decomposition, or 126 K (24%; +37 K) with graphite, against 86 K. Temperatures outside 50 to 650 °C count as those ends, and without graphite 9 of the 15 precursors didn't decompose below 650 °C. Most of the processes that grew the metal burn the ligands of Ru, Rh or Ir, and none confirms the model's growth from a chloride, or of a silicide or an aluminide. The model also missed our pass mark on published processes for Co, Cu, Ni, Pt, W and four nitrides, with no silicide or aluminide among them. They were listed beforehand, but the model was then changed after runs on closely related cycles, and a few weren't calculated. In rev-vdW-DF2 it grew the metal in 13 of 15 that did (7 if every adsorbate crowds every other, and 4 in RPBE), though two of those were only a Cu precursor's own decomposition. The count stayed at 13 until more of nitrogen's steps were added, which made it 14, but that came after these results had been seen, so the gain is no test. It grew the metal in just 2 of 12 more that had been set aside as poorer tests. It grew a conducting nitride in 2 of 10 that did, and only from 450 °C. Of 28 that gave an oxide, another nitride or nothing, it wrongly grew the conductor in 11 (4 with that crowding), and nothing in 14. With O₂ or O₃ as the only co-reactant, all 12 processes of Co, Cu, Ni and W really gave oxides, but it gave the metal in 7. It was off by a mean 122 K (23% of the absolute temperature; +89 K with its sign) in 11 lowest reported temperatures of growth, most of all on the nitrides, against 79 K for guessing their median. In 11 temperatures of decomposition, many only bounds and none on Cu or Ni, it was off by 264 K (51%; +264 K), or 135 K (26%; +84 K) with graphite, against 66 K. Those figures count as 650 °C the 2 that didn't grow below that, and the 7 that didn't decompose (1 with graphite)."], "members": [{"member": "Co(CH2CHCH2)(CO)3", "note": "None up to 923 K in RPBE. Perhaps lower in rev-vdW-DF2, r²SCAN+rVV10 and optB88-vdW. Any metal from the precursor by itself grows at this compound face's rates, though it would soon cover the face, so such growth may be false. The precursor's carbon has no sink in the model's main runs, so any that stays shuts the face, and limits the growth by assumption. A lack of deposition by the precursor alone, or a window's upper end, is therefore no sign that it's stable. In the other limit, if its carbon can also become graphite with no barrier, which may be too easy, the precursor alone first goes on depositing at 250 °C in rev-vdW-DF2. Only bare C atoms and chains become graphite, so any other fragments can jam the face, and delay that by over 100 K.", "rev-vdW-DF2": 323.0, "optB88-vdW": 323.0}, {"member": "Co(CO)3(NO)", "note": "None up to 923 K in rev-vdW-DF2, r²SCAN+rVV10, optB88-vdW and RPBE. The precursor's carbon has no sink in the model's main runs, so any that stays shuts the face, and limits the growth by assumption. A lack of deposition by the precursor alone, or a window's upper end, is therefore no sign that it's stable. In the other limit, if its carbon can also become graphite with no barrier, which may be too easy, the precursor alone still stops up to 650 °C in rev-vdW-DF2. Other residues, or fragments that don't reach bare C, can still shut the face, so that is no sign of stability either. Near or below the simulated amounts of N* and O*, DFT's layers rebuild the face or react, so their saturation is unsure, and a real face may go on reacting."}, {"member": "Co(EtCp)2", "note": "None up to 923 K in RPBE. Any metal from the precursor by itself grows at this compound face's rates, though it would soon cover the face, so such growth may be false. The precursor's carbon has no sink in the model's main runs, so any that stays shuts the face, and limits the growth by assumption. A lack of deposition by the precursor alone, or a window's upper end, is therefore no sign that it's stable. In the other limit, if its carbon can also become graphite with no barrier, which may be too easy, the precursor alone first goes on depositing at 350 °C in rev-vdW-DF2. Only bare C atoms and chains become graphite, so any other fragments can jam the face, and delay that by over 100 K.", "rev-vdW-DF2": 398.0, "optB88-vdW": 423.0}, {"member": "Co(Me-amd)2", "note": "Perhaps lower in rev-vdW-DF2, r²SCAN+rVV10, optB88-vdW and RPBE. With shared crowding, 398 K. Any metal from the precursor by itself grows at this compound face's rates, though it would soon cover the face, so such growth may be false. As the precursor lands, a ligand already lets go of much of its hold on the metal, so its binding includes that, and its first barriers aren't those of the whole molecule. Whether a search finds such a form is partly chance, and can make similar precursors' binding differ by over 2 eV. The precursor's carbon has no sink in the model's main runs, so any that stays shuts the face, and limits the growth by assumption. A lack of deposition by the precursor alone, or a window's upper end, is therefore no sign that it's stable. In the other limit, if its carbon can also become graphite with no barrier, which may be too easy, the precursor alone first goes on depositing at 250 °C in rev-vdW-DF2. Only bare C atoms and chains become graphite, so any other fragments can jam the face, and delay that by over 100 K. Each functional takes free Co(Me-amd)2 at its own lowest spin, with 1 unpaired electron in rev-vdW-DF2, but 3 in r²SCAN+rVV10. On the face they all began from rev-vdW-DF2's spin, so one that favours another may bind it too weakly, by up to several tenths of an eV.", "rev-vdW-DF2": 323.0, "optB88-vdW": 323.0, "RPBE": 323.0}, {"member": "Co(acac)2", "note": "None up to 923 K in RPBE. Perhaps lower in rev-vdW-DF2, r²SCAN+rVV10 and optB88-vdW. Any metal from the precursor by itself grows at this compound face's rates, though it would soon cover the face, so such growth may be false. The precursor's carbon has no sink in the model's main runs, so any that stays shuts the face, and limits the growth by assumption. A lack of deposition by the precursor alone, or a window's upper end, is therefore no sign that it's stable. In the other limit, if its carbon can also become graphite with no barrier, which may be too easy, the precursor alone still stops up to 650 °C in rev-vdW-DF2. Other residues, or fragments that don't reach bare C, can still shut the face, so that is no sign of stability either. Each functional takes free Co(acac)2 at its own lowest spin, with 1 unpaired electron in rev-vdW-DF2, but 3 in r²SCAN+rVV10. On the face they all began from rev-vdW-DF2's spin, so one that favours another may bind it too weakly, by up to several tenths of an eV. Near or below the simulated amounts of O*, DFT's layers rebuild the face or react, so their saturation is unsure, and a real face may go on reacting.", "rev-vdW-DF2": 323.0, "optB88-vdW": 323.0}, {"member": "Co(acac)3", "note": "None up to 923 K in RPBE. Perhaps lower in rev-vdW-DF2, r²SCAN+rVV10 and optB88-vdW. Any metal from the precursor by itself grows at this compound face's rates, though it would soon cover the face, so such growth may be false. The precursor's carbon has no sink in the model's main runs, so any that stays shuts the face, and limits the growth by assumption. A lack of deposition by the precursor alone, or a window's upper end, is therefore no sign that it's stable. In the other limit, if its carbon can also become graphite with no barrier, which may be too easy, the precursor alone still stops up to 650 °C in rev-vdW-DF2. Other residues, or fragments that don't reach bare C, can still shut the face, so that is no sign of stability either.", "rev-vdW-DF2": 323.0, "optB88-vdW": 323.0}, {"member": "Co(iPr-amd)2", "note": "None up to 923 K in RPBE. Perhaps lower in rev-vdW-DF2, r²SCAN+rVV10 and optB88-vdW. Any metal from the precursor by itself grows at this compound face's rates, though it would soon cover the face, so such growth may be false. As the precursor lands, a ligand already lets go of much of its hold on the metal, so its binding includes that, and its first barriers aren't those of the whole molecule. Whether a search finds such a form is partly chance, and can make similar precursors' binding differ by over 2 eV. The precursor's carbon has no sink in the model's main runs, so any that stays shuts the face, and limits the growth by assumption. A lack of deposition by the precursor alone, or a window's upper end, is therefore no sign that it's stable. In the other limit, if its carbon can also become graphite with no barrier, which may be too easy, the precursor alone first goes on depositing at 250 °C in rev-vdW-DF2. Only bare C atoms and chains become graphite, so any other fragments can jam the face, and delay that by over 100 K. Each functional takes free Co(iPr-amd)2 at its own lowest spin, with 1 unpaired electron in rev-vdW-DF2, but 3 in r²SCAN+rVV10 and 3 in RPBE. On the face they all began from rev-vdW-DF2's spin, so one that favours another may bind it too weakly, by up to several tenths of an eV. Near or below the simulated amounts of N*, DFT's layers rebuild the face or react, so their saturation is unsure, and a real face may go on reacting.", "rev-vdW-DF2": 323.0, "optB88-vdW": 323.0}, {"member": "Co(iPr-dad)2", "note": "None up to 923 K in RPBE. Perhaps lower in rev-vdW-DF2, r²SCAN+rVV10 and optB88-vdW. Any metal from the precursor by itself grows at this compound face's rates, though it would soon cover the face, so such growth may be false. The precursor's carbon has no sink in the model's main runs, so any that stays shuts the face, and limits the growth by assumption. A lack of deposition by the precursor alone, or a window's upper end, is therefore no sign that it's stable. In the other limit, if its carbon can also become graphite with no barrier, which may be too easy, the precursor alone still stops up to 650 °C in rev-vdW-DF2. Other residues, or fragments that don't reach bare C, can still shut the face, so that is no sign of stability either.", "rev-vdW-DF2": 323.0, "optB88-vdW": 323.0}, {"member": "Co(tmeda)Cl2", "note": "None up to 923 K in r²SCAN+rVV10 and RPBE. With shared crowding, 773 K. Any metal from the precursor by itself grows at this compound face's rates, though it would soon cover the face, so such growth may be false. As the precursor lands, a ligand already lets go of much of its hold on the metal, so its binding includes that, and its first barriers aren't those of the whole molecule. Whether a search finds such a form is partly chance, and can make similar precursors' binding differ by over 2 eV. The precursor's carbon has no sink in the model's main runs, so any that stays shuts the face, and limits the growth by assumption. A lack of deposition by the precursor alone, or a window's upper end, is therefore no sign that it's stable. In the other limit, if its carbon can also become graphite with no barrier, which may be too easy, the precursor alone first goes on depositing at 450 °C in rev-vdW-DF2. Only bare C atoms and chains become graphite, so any other fragments can jam the face, and delay that by over 100 K. Near or below the simulated amounts of Cl*, DFT's layers rebuild the face or react, so their saturation is unsure, and a real face may go on reacting.", "rev-vdW-DF2": 748.0, "optB88-vdW": 823.0}, {"member": "Co2(CO)8", "note": "None up to 923 K in rev-vdW-DF2, r²SCAN+rVV10, optB88-vdW and RPBE. Any metal from the precursor by itself grows at this compound face's rates, though it would soon cover the face, so such growth may be false. The precursor's carbon has no sink in the model's main runs, so any that stays shuts the face, and limits the growth by assumption. A lack of deposition by the precursor alone, or a window's upper end, is therefore no sign that it's stable. In the other limit, if its carbon can also become graphite with no barrier, which may be too easy, the precursor alone first goes on depositing at 275 °C in rev-vdW-DF2. Only bare C atoms and chains become graphite, so any other fragments can jam the face, and delay that by over 100 K."}, {"member": "CoCp(CO)2", "note": "None up to 923 K in RPBE. Perhaps lower in rev-vdW-DF2, r²SCAN+rVV10 and optB88-vdW. Any metal from the precursor by itself grows at this compound face's rates, though it would soon cover the face, so such growth may be false. The precursor's carbon has no sink in the model's main runs, so any that stays shuts the face, and limits the growth by assumption. A lack of deposition by the precursor alone, or a window's upper end, is therefore no sign that it's stable. In the other limit, if its carbon can also become graphite with no barrier, which may be too easy, the precursor alone first goes on depositing at 375 °C in rev-vdW-DF2. Only bare C atoms and chains become graphite, so any other fragments can jam the face, and delay that by over 100 K.", "rev-vdW-DF2": 323.0, "optB88-vdW": 323.0}]}, {"quantity": "the lowest temperature at which the precursor by itself goes on depositing if its carbon can also become graphite with no barrier, in K", "methods_and_checks": ["Our own mean-field simulations of thermal ALD on one face of the film, every 25 °C from 50 to 650 °C, with rate constants from plane-wave DFT: rev-vdW-DF2's structures and vibrations, and each functional's single points. Doses are 10 Pa of the precursor for 2 s and 100 Pa of each co-reactant for 10 s. optB88-vdW is close kin to rev-vdW-DF2, and RPBE has no dispersion, which can give a molecule a false barrier to landing. The model has only the film's own surface and buries free carbon only where a quantity says so, so it can miss the decomposition that ends a real window. It assumes that by-products never return, so that an uphill cycle can run, that a dose of Si or B limits itself, and that just one layer of a compound film can react in a cycle, and mixes freely. It also assumes that H and a co-reactant's own species don't crowd the precursor's, though in DFT's layers they do. Many windows rest on that, so a note gives rev-vdW-DF2's value with shared crowding where it differs. Each cycle has its own list of steps, whose choice can change a carbon-bearing precursor's growth hundreds of times, and decide whether there is any. A full layer can jam, since a step's products need their whole size in it, which can give a false lack of growth. Growth can be very sensitive to those sizes: making one residue 7% smaller cut one cycle's a hundredfold, and giving fragments that differ only in H their own sizes, in place of one, moved some onsets by over 200 K, in several functionals alike. Growth counts as the film's where it's near its composition, the precursor doesn't go on depositing with its residues, and no one foreign solid stays favoured, with over one atom a nm² of its foreign elements on the face, through all the doses (in unlimited growth, the precursor's) of the last cycle, or of most of the last ones where they swing. One usually is after some dose, so a real film may be impure. Growth doesn't count as self-limited where a longer dose of the precursor, or of a co-reactant with Al or Zn, was found to raise the deposit steeply, to several layers. All four functionals put every checked deposition from a halide, a carbonyl or RuO4 too far uphill, by about half of its enthalpy's mean size, so a lack of growth, or etching, may be false even where they agree. This model missed our pass mark against published processes (70% of each outcome right, and temperatures within 50 K, better than guessing their median and 75% in order). So did an earlier version, whose cases guided its changes. It ran at its own doses, on flat faces, and is fitted to no case, but wasn't built blind to any. Growth counted, self-limited or not, at any temperature that the paper tried, unless one foreign solid stayed favoured. The figures are rev-vdW-DF2's. Its new cases are too few for a pass. Of 6 processes that grew the metal, it grew it in 3, but all of those are just old cases with one more dose. In 6 that grew an oxide or a nitride, it grew no metal, but nothing else either. For 7 precursors, its temperatures of decomposition were a mean 219 K from the published ones (42% of the absolute temperature; +162 K with its sign), or 120 K (23%; +40 K) if their carbon can become graphite, against 85 K for guessing their median. Many of the published ones are only upper bounds, and one is disputed. On the old cases, which are no test of the changes, it grew the metal in 19 of the 24 that did (RPBE in 4, and rev-vdW-DF2 in 2 if every adsorbate crowds every other), and wrongly in 3 of the 11 that didn't. It was off by 78 K (16%; +58 K) in 18 lowest reported temperatures of growth, against 47 K for guessing, and by 267 K (50%; +255 K) in 8 of decomposition, or 126 K (24%; +37 K) with graphite, against 86 K. Temperatures outside 50 to 650 °C count as those ends, and without graphite 9 of the 15 precursors didn't decompose below 650 °C. Most of the processes that grew the metal burn the ligands of Ru, Rh or Ir, and none confirms the model's growth from a chloride, or of a silicide or an aluminide. The model also missed our pass mark on published processes for Co, Cu, Ni, Pt, W and four nitrides, with no silicide or aluminide among them. They were listed beforehand, but the model was then changed after runs on closely related cycles, and a few weren't calculated. In rev-vdW-DF2 it grew the metal in 13 of 15 that did (7 if every adsorbate crowds every other, and 4 in RPBE), though two of those were only a Cu precursor's own decomposition. The count stayed at 13 until more of nitrogen's steps were added, which made it 14, but that came after these results had been seen, so the gain is no test. It grew the metal in just 2 of 12 more that had been set aside as poorer tests. It grew a conducting nitride in 2 of 10 that did, and only from 450 °C. Of 28 that gave an oxide, another nitride or nothing, it wrongly grew the conductor in 11 (4 with that crowding), and nothing in 14. With O₂ or O₃ as the only co-reactant, all 12 processes of Co, Cu, Ni and W really gave oxides, but it gave the metal in 7. It was off by a mean 122 K (23% of the absolute temperature; +89 K with its sign) in 11 lowest reported temperatures of growth, most of all on the nitrides, against 79 K for guessing their median. In 11 temperatures of decomposition, many only bounds and none on Cu or Ni, it was off by 264 K (51%; +264 K), or 135 K (26%; +84 K) with graphite, against 66 K. Those figures count as 650 °C the 2 that didn't grow below that, and the 7 that didn't decompose (1 with graphite)."], "members": [{"member": "Co(CH2CHCH2)(CO)3", "note": "No temperature can be given in RPBE. With shared crowding, 548 K. Any metal from the precursor by itself grows at this compound face's rates, though it would soon cover the face, so such growth may be false. The precursor's carbon has no sink in the model's main runs, so any that stays shuts the face, and limits the growth by assumption. A lack of deposition by the precursor alone, or a window's upper end, is therefore no sign that it's stable. In the other limit, if its carbon can also become graphite with no barrier, which may be too easy, the precursor alone first goes on depositing at 250 °C in rev-vdW-DF2. Only bare C atoms and chains become graphite, so any other fragments can jam the face, and delay that by over 100 K.", "rev-vdW-DF2": 523.0, "r²SCAN+rVV10": 498.0, "optB88-vdW": 573.0}, {"member": "Co(CO)3(NO)", "note": "No temperature can be given in rev-vdW-DF2, r²SCAN+rVV10, optB88-vdW and RPBE. The precursor's carbon has no sink in the model's main runs, so any that stays shuts the face, and limits the growth by assumption. A lack of deposition by the precursor alone, or a window's upper end, is therefore no sign that it's stable. In the other limit, if its carbon can also become graphite with no barrier, which may be too easy, the precursor alone still stops up to 650 °C in rev-vdW-DF2. Other residues, or fragments that don't reach bare C, can still shut the face, so that is no sign of stability either. Near or below the simulated amounts of N* and O*, DFT's layers rebuild the face or react, so their saturation is unsure, and a real face may go on reacting."}, {"member": "Co(EtCp)2", "note": "No temperature can be given in RPBE. With shared crowding, none. Any metal from the precursor by itself grows at this compound face's rates, though it would soon cover the face, so such growth may be false. The precursor's carbon has no sink in the model's main runs, so any that stays shuts the face, and limits the growth by assumption. A lack of deposition by the precursor alone, or a window's upper end, is therefore no sign that it's stable. In the other limit, if its carbon can also become graphite with no barrier, which may be too easy, the precursor alone first goes on depositing at 350 °C in rev-vdW-DF2. Only bare C atoms and chains become graphite, so any other fragments can jam the face, and delay that by over 100 K.", "optB88-vdW": 573.0}, {"member": "Co(Me-amd)2", "note": "With shared crowding, 573 K. Any metal from the precursor by itself grows at this compound face's rates, though it would soon cover the face, so such growth may be false. As the precursor lands, a ligand already lets go of much of its hold on the metal, so its binding includes that, and its first barriers aren't those of the whole molecule. Whether a search finds such a form is partly chance, and can make similar precursors' binding differ by over 2 eV. The precursor's carbon has no sink in the model's main runs, so any that stays shuts the face, and limits the growth by assumption. A lack of deposition by the precursor alone, or a window's upper end, is therefore no sign that it's stable. In the other limit, if its carbon can also become graphite with no barrier, which may be too easy, the precursor alone first goes on depositing at 250 °C in rev-vdW-DF2. Only bare C atoms and chains become graphite, so any other fragments can jam the face, and delay that by over 100 K. Each functional takes free Co(Me-amd)2 at its own lowest spin, with 1 unpaired electron in rev-vdW-DF2, but 3 in r²SCAN+rVV10. On the face they all began from rev-vdW-DF2's spin, so one that favours another may bind it too weakly, by up to several tenths of an eV.", "rev-vdW-DF2": 523.0, "r²SCAN+rVV10": 448.0, "optB88-vdW": 548.0, "RPBE": 748.0}, {"member": "Co(acac)2", "note": "No temperature can be given in rev-vdW-DF2, r²SCAN+rVV10, optB88-vdW and RPBE. With shared crowding, 798 K. Any metal from the precursor by itself grows at this compound face's rates, though it would soon cover the face, so such growth may be false. The precursor's carbon has no sink in the model's main runs, so any that stays shuts the face, and limits the growth by assumption. A lack of deposition by the precursor alone, or a window's upper end, is therefore no sign that it's stable. In the other limit, if its carbon can also become graphite with no barrier, which may be too easy, the precursor alone still stops up to 650 °C in rev-vdW-DF2. Other residues, or fragments that don't reach bare C, can still shut the face, so that is no sign of stability either. Each functional takes free Co(acac)2 at its own lowest spin, with 1 unpaired electron in rev-vdW-DF2, but 3 in r²SCAN+rVV10. On the face they all began from rev-vdW-DF2's spin, so one that favours another may bind it too weakly, by up to several tenths of an eV. Near or below the simulated amounts of O*, DFT's layers rebuild the face or react, so their saturation is unsure, and a real face may go on reacting."}, {"member": "Co(acac)3", "note": "No temperature can be given in rev-vdW-DF2, r²SCAN+rVV10, optB88-vdW and RPBE. Any metal from the precursor by itself grows at this compound face's rates, though it would soon cover the face, so such growth may be false. The precursor's carbon has no sink in the model's main runs, so any that stays shuts the face, and limits the growth by assumption. A lack of deposition by the precursor alone, or a window's upper end, is therefore no sign that it's stable. In the other limit, if its carbon can also become graphite with no barrier, which may be too easy, the precursor alone still stops up to 650 °C in rev-vdW-DF2. Other residues, or fragments that don't reach bare C, can still shut the face, so that is no sign of stability either."}, {"member": "Co(iPr-amd)2", "note": "No temperature can be given in RPBE. Any metal from the precursor by itself grows at this compound face's rates, though it would soon cover the face, so such growth may be false. As the precursor lands, a ligand already lets go of much of its hold on the metal, so its binding includes that, and its first barriers aren't those of the whole molecule. Whether a search finds such a form is partly chance, and can make similar precursors' binding differ by over 2 eV. The precursor's carbon has no sink in the model's main runs, so any that stays shuts the face, and limits the growth by assumption. A lack of deposition by the precursor alone, or a window's upper end, is therefore no sign that it's stable. In the other limit, if its carbon can also become graphite with no barrier, which may be too easy, the precursor alone first goes on depositing at 250 °C in rev-vdW-DF2. Only bare C atoms and chains become graphite, so any other fragments can jam the face, and delay that by over 100 K. Each functional takes free Co(iPr-amd)2 at its own lowest spin, with 1 unpaired electron in rev-vdW-DF2, but 3 in r²SCAN+rVV10 and 3 in RPBE. On the face they all began from rev-vdW-DF2's spin, so one that favours another may bind it too weakly, by up to several tenths of an eV. Near or below the simulated amounts of N*, DFT's layers rebuild the face or react, so their saturation is unsure, and a real face may go on reacting.", "rev-vdW-DF2": 523.0, "optB88-vdW": 548.0}, {"member": "Co(iPr-dad)2", "note": "No temperature can be given in rev-vdW-DF2, r²SCAN+rVV10 and RPBE. Any metal from the precursor by itself grows at this compound face's rates, though it would soon cover the face, so such growth may be false. The precursor's carbon has no sink in the model's main runs, so any that stays shuts the face, and limits the growth by assumption. A lack of deposition by the precursor alone, or a window's upper end, is therefore no sign that it's stable. In the other limit, if its carbon can also become graphite with no barrier, which may be too easy, the precursor alone still stops up to 650 °C in rev-vdW-DF2. Other residues, or fragments that don't reach bare C, can still shut the face, so that is no sign of stability either.", "optB88-vdW": 873.0}, {"member": "Co(tmeda)Cl2", "note": "Any metal from the precursor by itself grows at this compound face's rates, though it would soon cover the face, so such growth may be false. As the precursor lands, a ligand already lets go of much of its hold on the metal, so its binding includes that, and its first barriers aren't those of the whole molecule. Whether a search finds such a form is partly chance, and can make similar precursors' binding differ by over 2 eV. The precursor's carbon has no sink in the model's main runs, so any that stays shuts the face, and limits the growth by assumption. A lack of deposition by the precursor alone, or a window's upper end, is therefore no sign that it's stable. In the other limit, if its carbon can also become graphite with no barrier, which may be too easy, the precursor alone first goes on depositing at 450 °C in rev-vdW-DF2. Only bare C atoms and chains become graphite, so any other fragments can jam the face, and delay that by over 100 K. Near or below the simulated amounts of Cl*, DFT's layers rebuild the face or react, so their saturation is unsure, and a real face may go on reacting.", "r²SCAN+rVV10": 748.0, "optB88-vdW": 773.0, "RPBE": 798.0}, {"member": "Co2(CO)8", "note": "Any metal from the precursor by itself grows at this compound face's rates, though it would soon cover the face, so such growth may be false. The precursor's carbon has no sink in the model's main runs, so any that stays shuts the face, and limits the growth by assumption. A lack of deposition by the precursor alone, or a window's upper end, is therefore no sign that it's stable. In the other limit, if its carbon can also become graphite with no barrier, which may be too easy, the precursor alone first goes on depositing at 275 °C in rev-vdW-DF2. Only bare C atoms and chains become graphite, so any other fragments can jam the face, and delay that by over 100 K.", "rev-vdW-DF2": 548.0, "r²SCAN+rVV10": 473.0, "optB88-vdW": 548.0, "RPBE": 548.0}, {"member": "CoCp(CO)2", "note": "No temperature can be given in RPBE. With shared crowding, 673 K. Any metal from the precursor by itself grows at this compound face's rates, though it would soon cover the face, so such growth may be false. The precursor's carbon has no sink in the model's main runs, so any that stays shuts the face, and limits the growth by assumption. A lack of deposition by the precursor alone, or a window's upper end, is therefore no sign that it's stable. In the other limit, if its carbon can also become graphite with no barrier, which may be too easy, the precursor alone first goes on depositing at 375 °C in rev-vdW-DF2. Only bare C atoms and chains become graphite, so any other fragments can jam the face, and delay that by over 100 K.", "rev-vdW-DF2": 648.0}]}, {"quantity": "the width of the film's window of self-limited growth up to 400 °C, in K (25 for each temperature in it)", "methods_and_checks": ["Our own mean-field simulations of thermal ALD on one face of the film, every 25 °C from 50 to 650 °C, with rate constants from plane-wave DFT: rev-vdW-DF2's structures and vibrations, and each functional's single points. Doses are 10 Pa of the precursor for 2 s and 100 Pa of each co-reactant for 10 s. optB88-vdW is close kin to rev-vdW-DF2, and RPBE has no dispersion, which can give a molecule a false barrier to landing. The model has only the film's own surface and buries free carbon only where a quantity says so, so it can miss the decomposition that ends a real window. It assumes that by-products never return, so that an uphill cycle can run, that a dose of Si or B limits itself, and that just one layer of a compound film can react in a cycle, and mixes freely. It also assumes that H and a co-reactant's own species don't crowd the precursor's, though in DFT's layers they do. Many windows rest on that, so a note gives rev-vdW-DF2's value with shared crowding where it differs. Each cycle has its own list of steps, whose choice can change a carbon-bearing precursor's growth hundreds of times, and decide whether there is any. A full layer can jam, since a step's products need their whole size in it, which can give a false lack of growth. Growth can be very sensitive to those sizes: making one residue 7% smaller cut one cycle's a hundredfold, and giving fragments that differ only in H their own sizes, in place of one, moved some onsets by over 200 K, in several functionals alike. Growth counts as the film's where it's near its composition, the precursor doesn't go on depositing with its residues, and no one foreign solid stays favoured, with over one atom a nm² of its foreign elements on the face, through all the doses (in unlimited growth, the precursor's) of the last cycle, or of most of the last ones where they swing. One usually is after some dose, so a real film may be impure. Growth doesn't count as self-limited where a longer dose of the precursor, or of a co-reactant with Al or Zn, was found to raise the deposit steeply, to several layers. All four functionals put every checked deposition from a halide, a carbonyl or RuO4 too far uphill, by about half of its enthalpy's mean size, so a lack of growth, or etching, may be false even where they agree. This model missed our pass mark against published processes (70% of each outcome right, and temperatures within 50 K, better than guessing their median and 75% in order). So did an earlier version, whose cases guided its changes. It ran at its own doses, on flat faces, and is fitted to no case, but wasn't built blind to any. Growth counted, self-limited or not, at any temperature that the paper tried, unless one foreign solid stayed favoured. The figures are rev-vdW-DF2's. Its new cases are too few for a pass. Of 6 processes that grew the metal, it grew it in 3, but all of those are just old cases with one more dose. In 6 that grew an oxide or a nitride, it grew no metal, but nothing else either. For 7 precursors, its temperatures of decomposition were a mean 219 K from the published ones (42% of the absolute temperature; +162 K with its sign), or 120 K (23%; +40 K) if their carbon can become graphite, against 85 K for guessing their median. Many of the published ones are only upper bounds, and one is disputed. On the old cases, which are no test of the changes, it grew the metal in 19 of the 24 that did (RPBE in 4, and rev-vdW-DF2 in 2 if every adsorbate crowds every other), and wrongly in 3 of the 11 that didn't. It was off by 78 K (16%; +58 K) in 18 lowest reported temperatures of growth, against 47 K for guessing, and by 267 K (50%; +255 K) in 8 of decomposition, or 126 K (24%; +37 K) with graphite, against 86 K. Temperatures outside 50 to 650 °C count as those ends, and without graphite 9 of the 15 precursors didn't decompose below 650 °C. Most of the processes that grew the metal burn the ligands of Ru, Rh or Ir, and none confirms the model's growth from a chloride, or of a silicide or an aluminide. The model also missed our pass mark on published processes for Co, Cu, Ni, Pt, W and four nitrides, with no silicide or aluminide among them. They were listed beforehand, but the model was then changed after runs on closely related cycles, and a few weren't calculated. In rev-vdW-DF2 it grew the metal in 13 of 15 that did (7 if every adsorbate crowds every other, and 4 in RPBE), though two of those were only a Cu precursor's own decomposition. The count stayed at 13 until more of nitrogen's steps were added, which made it 14, but that came after these results had been seen, so the gain is no test. It grew the metal in just 2 of 12 more that had been set aside as poorer tests. It grew a conducting nitride in 2 of 10 that did, and only from 450 °C. Of 28 that gave an oxide, another nitride or nothing, it wrongly grew the conductor in 11 (4 with that crowding), and nothing in 14. With O₂ or O₃ as the only co-reactant, all 12 processes of Co, Cu, Ni and W really gave oxides, but it gave the metal in 7. It was off by a mean 122 K (23% of the absolute temperature; +89 K with its sign) in 11 lowest reported temperatures of growth, most of all on the nitrides, against 79 K for guessing their median. In 11 temperatures of decomposition, many only bounds and none on Cu or Ni, it was off by 264 K (51%; +264 K), or 135 K (26%; +84 K) with graphite, against 66 K. Those figures count as 650 °C the 2 that didn't grow below that, and the 7 that didn't decompose (1 with graphite)."], "members": [{"member": "Co(CH2CHCH2)(CO)3", "note": "Any metal from the precursor by itself grows at this compound face's rates, though it would soon cover the face, so such growth may be false. The precursor's carbon has no sink in the model's main runs, so any that stays shuts the face, and limits the growth by assumption. A lack of deposition by the precursor alone, or a window's upper end, is therefore no sign that it's stable. In the other limit, if its carbon can also become graphite with no barrier, which may be too easy, the precursor alone first goes on depositing at 250 °C in rev-vdW-DF2. Only bare C atoms and chains become graphite, so any other fragments can jam the face, and delay that by over 100 K. In rev-vdW-DF2 at 400 °C a dose converts or removes nearly all of the main solid in the one layer within reach, so with a deeper reach it might go on.", "rev-vdW-DF2": 0.0, "r²SCAN+rVV10": 0.0, "optB88-vdW": 0.0, "RPBE": 0.0}, {"member": "Co(CO)3(NO)", "note": "The precursor's carbon has no sink in the model's main runs, so any that stays shuts the face, and limits the growth by assumption. A lack of deposition by the precursor alone, or a window's upper end, is therefore no sign that it's stable. In the other limit, if its carbon can also become graphite with no barrier, which may be too easy, the precursor alone still stops up to 650 °C in rev-vdW-DF2. Other residues, or fragments that don't reach bare C, can still shut the face, so that is no sign of stability either. Near or below the simulated amounts of N* and O*, DFT's layers rebuild the face or react, so their saturation is unsure, and a real face may go on reacting.", "rev-vdW-DF2": 0.0, "r²SCAN+rVV10": 0.0, "optB88-vdW": 0.0, "RPBE": 0.0}, {"member": "Co(EtCp)2", "note": "Any metal from the precursor by itself grows at this compound face's rates, though it would soon cover the face, so such growth may be false. The precursor's carbon has no sink in the model's main runs, so any that stays shuts the face, and limits the growth by assumption. A lack of deposition by the precursor alone, or a window's upper end, is therefore no sign that it's stable. In the other limit, if its carbon can also become graphite with no barrier, which may be too easy, the precursor alone first goes on depositing at 350 °C in rev-vdW-DF2. Only bare C atoms and chains become graphite, so any other fragments can jam the face, and delay that by over 100 K.", "rev-vdW-DF2": 0.0, "r²SCAN+rVV10": 0.0, "optB88-vdW": 0.0, "RPBE": 0.0}, {"member": "Co(Me-amd)2", "note": "With shared crowding, 0 K. At 300 °C rev-vdW-DF2 favours solid C after Co(Me-amd)2, by 1.13 eV an atom. The model keeps such atoms on top, for another dose to remove, so a real film may be less pure, or that solid. Any metal from the precursor by itself grows at this compound face's rates, though it would soon cover the face, so such growth may be false. As the precursor lands, a ligand already lets go of much of its hold on the metal, so its binding includes that, and its first barriers aren't those of the whole molecule. Whether a search finds such a form is partly chance, and can make similar precursors' binding differ by over 2 eV. The precursor's carbon has no sink in the model's main runs, so any that stays shuts the face, and limits the growth by assumption. A lack of deposition by the precursor alone, or a window's upper end, is therefore no sign that it's stable. In the other limit, if its carbon can also become graphite with no barrier, which may be too easy, the precursor alone first goes on depositing at 250 °C in rev-vdW-DF2. Only bare C atoms and chains become graphite, so any other fragments can jam the face, and delay that by over 100 K. Each functional takes free Co(Me-amd)2 at its own lowest spin, with 1 unpaired electron in rev-vdW-DF2, but 3 in r²SCAN+rVV10. On the face they all began from rev-vdW-DF2's spin, so one that favours another may bind it too weakly, by up to several tenths of an eV. At 150 °C in rev-vdW-DF2 the cycles don't settle, but swing, and their mean is given. Such swings need the model's uniform layer, and may not be real. In rev-vdW-DF2 at 200 to 400 °C a dose converts or removes nearly all of the main solid in the one layer within reach, so with a deeper reach it might go on.", "rev-vdW-DF2": 50.0, "r²SCAN+rVV10": 0.0, "optB88-vdW": 25.0, "RPBE": 0.0}, {"member": "Co(acac)2", "note": "Any metal from the precursor by itself grows at this compound face's rates, though it would soon cover the face, so such growth may be false. The precursor's carbon has no sink in the model's main runs, so any that stays shuts the face, and limits the growth by assumption. A lack of deposition by the precursor alone, or a window's upper end, is therefore no sign that it's stable. In the other limit, if its carbon can also become graphite with no barrier, which may be too easy, the precursor alone still stops up to 650 °C in rev-vdW-DF2. Other residues, or fragments that don't reach bare C, can still shut the face, so that is no sign of stability either. Each functional takes free Co(acac)2 at its own lowest spin, with 1 unpaired electron in rev-vdW-DF2, but 3 in r²SCAN+rVV10. On the face they all began from rev-vdW-DF2's spin, so one that favours another may bind it too weakly, by up to several tenths of an eV. Near or below the simulated amounts of O*, DFT's layers rebuild the face or react, so their saturation is unsure, and a real face may go on reacting.", "rev-vdW-DF2": 0.0, "r²SCAN+rVV10": 0.0, "optB88-vdW": 0.0, "RPBE": 0.0}, {"member": "Co(acac)3", "note": "Any metal from the precursor by itself grows at this compound face's rates, though it would soon cover the face, so such growth may be false. The precursor's carbon has no sink in the model's main runs, so any that stays shuts the face, and limits the growth by assumption. A lack of deposition by the precursor alone, or a window's upper end, is therefore no sign that it's stable. In the other limit, if its carbon can also become graphite with no barrier, which may be too easy, the precursor alone still stops up to 650 °C in rev-vdW-DF2. Other residues, or fragments that don't reach bare C, can still shut the face, so that is no sign of stability either.", "rev-vdW-DF2": 0.0, "r²SCAN+rVV10": 0.0, "optB88-vdW": 0.0, "RPBE": 0.0}, {"member": "Co(iPr-amd)2", "note": "Any metal from the precursor by itself grows at this compound face's rates, though it would soon cover the face, so such growth may be false. As the precursor lands, a ligand already lets go of much of its hold on the metal, so its binding includes that, and its first barriers aren't those of the whole molecule. Whether a search finds such a form is partly chance, and can make similar precursors' binding differ by over 2 eV. The precursor's carbon has no sink in the model's main runs, so any that stays shuts the face, and limits the growth by assumption. A lack of deposition by the precursor alone, or a window's upper end, is therefore no sign that it's stable. In the other limit, if its carbon can also become graphite with no barrier, which may be too easy, the precursor alone first goes on depositing at 250 °C in rev-vdW-DF2. Only bare C atoms and chains become graphite, so any other fragments can jam the face, and delay that by over 100 K. Each functional takes free Co(iPr-amd)2 at its own lowest spin, with 1 unpaired electron in rev-vdW-DF2, but 3 in r²SCAN+rVV10 and 3 in RPBE. On the face they all began from rev-vdW-DF2's spin, so one that favours another may bind it too weakly, by up to several tenths of an eV. Growth counts as self-limited at 350 to 375 °C in rev-vdW-DF2; 350 °C in optB88-vdW, though it's unlimited at a lower temperature. Only thresholds tell the two apart, so it may still rise in step with the dose. Near or below the simulated amounts of N*, DFT's layers rebuild the face or react, so their saturation is unsure, and a real face may go on reacting.", "rev-vdW-DF2": 0.0, "r²SCAN+rVV10": 0.0, "optB88-vdW": 0.0, "RPBE": 0.0}, {"member": "Co(iPr-dad)2", "note": "Any metal from the precursor by itself grows at this compound face's rates, though it would soon cover the face, so such growth may be false. The precursor's carbon has no sink in the model's main runs, so any that stays shuts the face, and limits the growth by assumption. A lack of deposition by the precursor alone, or a window's upper end, is therefore no sign that it's stable. In the other limit, if its carbon can also become graphite with no barrier, which may be too easy, the precursor alone still stops up to 650 °C in rev-vdW-DF2. Other residues, or fragments that don't reach bare C, can still shut the face, so that is no sign of stability either.", "rev-vdW-DF2": 0.0, "r²SCAN+rVV10": 0.0, "optB88-vdW": 0.0, "RPBE": 0.0}, {"member": "Co(tmeda)Cl2", "note": "With shared crowding, 175 K. Any metal from the precursor by itself grows at this compound face's rates, though it would soon cover the face, so such growth may be false. As the precursor lands, a ligand already lets go of much of its hold on the metal, so its binding includes that, and its first barriers aren't those of the whole molecule. Whether a search finds such a form is partly chance, and can make similar precursors' binding differ by over 2 eV. The precursor's carbon has no sink in the model's main runs, so any that stays shuts the face, and limits the growth by assumption. A lack of deposition by the precursor alone, or a window's upper end, is therefore no sign that it's stable. In the other limit, if its carbon can also become graphite with no barrier, which may be too easy, the precursor alone first goes on depositing at 450 °C in rev-vdW-DF2. Only bare C atoms and chains become graphite, so any other fragments can jam the face, and delay that by over 100 K. In rev-vdW-DF2 at 225 to 400 °C a dose converts or removes nearly all of the main solid in the one layer within reach, so with a deeper reach it might go on. Near or below the simulated amounts of Cl*, DFT's layers rebuild the face or react, so their saturation is unsure, and a real face may go on reacting.", "rev-vdW-DF2": 200.0, "optB88-vdW": 225.0, "RPBE": 0.0}, {"member": "Co2(CO)8", "note": "Any metal from the precursor by itself grows at this compound face's rates, though it would soon cover the face, so such growth may be false. The precursor's carbon has no sink in the model's main runs, so any that stays shuts the face, and limits the growth by assumption. A lack of deposition by the precursor alone, or a window's upper end, is therefore no sign that it's stable. In the other limit, if its carbon can also become graphite with no barrier, which may be too easy, the precursor alone first goes on depositing at 275 °C in rev-vdW-DF2. Only bare C atoms and chains become graphite, so any other fragments can jam the face, and delay that by over 100 K. In rev-vdW-DF2 at 375 °C a dose converts or removes nearly all of the main solid in the one layer within reach, so with a deeper reach it might go on.", "rev-vdW-DF2": 0.0, "r²SCAN+rVV10": 0.0, "optB88-vdW": 0.0, "RPBE": 0.0}, {"member": "CoCl2", "note": "With shared crowding, 25 K. At 250 °C rev-vdW-DF2 favours solid CoCl2 after CoCl2, by 0.08 eV an atom. The model keeps such atoms on top, for another dose to remove, so a real film may be less pure, or that solid. For this halide the functionals may err downhill. rev-vdW-DF2's enthalpy of 1/2 [CoCl2]2(g) → Co(s) + Cl2(g) at 25 °C is 0.99 eV, 40% under ωB97M-V's 1.66 (which uses the metal's measured sublimation), and optB88-vdW's is near it. So their growth, above all by the precursor alone, may be false or begin too cold. Any metal from the precursor by itself grows at this compound face's rates, though it would soon cover the face, so such growth may be false. In rev-vdW-DF2 CoCl2's dose is over 10,000 times its vapour pressure at 50 to 225 °C, so it would probably just condense there. The model doesn't let it, so any growth there may be false. Growth counts as self-limited at 650 °C in r²SCAN+rVV10, though it's unlimited at a lower temperature. Only thresholds tell the two apart, so it may still rise in step with the dose. In rev-vdW-DF2 at 200 to 400 °C a dose converts or removes nearly all of the main solid in the one layer within reach, so with a deeper reach it might go on. Near or below the simulated amounts of Cl*, DFT's layers rebuild the face or react, so their saturation is unsure, and a real face may go on reacting.", "rev-vdW-DF2": 75.0, "r²SCAN+rVV10": 100.0, "optB88-vdW": 100.0, "RPBE": 0.0}, {"member": "CoCp(CO)2", "note": "Any metal from the precursor by itself grows at this compound face's rates, though it would soon cover the face, so such growth may be false. The precursor's carbon has no sink in the model's main runs, so any that stays shuts the face, and limits the growth by assumption. A lack of deposition by the precursor alone, or a window's upper end, is therefore no sign that it's stable. In the other limit, if its carbon can also become graphite with no barrier, which may be too easy, the precursor alone first goes on depositing at 375 °C in rev-vdW-DF2. Only bare C atoms and chains become graphite, so any other fragments can jam the face, and delay that by over 100 K.", "rev-vdW-DF2": 0.0, "r²SCAN+rVV10": 0.0, "optB88-vdW": 0.0, "RPBE": 0.0}, {"member": "CoH(PF3)4", "note": "Any metal from the precursor by itself grows at this compound face's rates, though it would soon cover the face, so such growth may be false. Growth counts as self-limited at 425 to 600 °C in optB88-vdW, though it's unlimited at a lower temperature. Only thresholds tell the two apart, so it may still rise in step with the dose.", "rev-vdW-DF2": 0.0, "r²SCAN+rVV10": 0.0, "optB88-vdW": 0.0, "RPBE": 0.0}]}]}